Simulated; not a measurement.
{"property": "ideal tensile strength", "host": "BN", "host_structure": "layered hexagonal", "load": "tension along [1 0 -1 0]", "series": ["Ideal strengths of layered hexagonal BN", "The ideal strength of layered hexagonal crystals in tension along [1 0 -1 0]"], "definition": "The crystal is stretched along [1 0 -1 0], which is z, with its atoms and the other five stresses relaxed. The x axis is along [-1 2 -1 0]. The ideal strength is the first peak of the true stress against the engineering strain, along a path that keeps the cell's periodicity and the symmetry that the load leaves. It is an upper bound for a crystal with no defects, and real ones usually fail far below it.", "method": "r²SCAN+rVV10, rev-vdW-DF2 and optB88-vdW each relaxed the crystal and followed its own path, in VASP 6.6.1 (a patched build), in a cell of 4 atoms with 4,000 k-points and Gaussian smearing of 0.1 eV. All values are from plane waves to 600 eV and the PAW datasets B_GW and N_GW_new. Stresses were corrected for the basis's Pulay stress. An optimiser of ours relaxed whatever the load's symmetry leaves free, until what was left should change the stress by about 1% or 0.02 GPa, though a point, even the peak, can be some 6% high where the crystal is about to give way. The highest point was then nudged, within that symmetry, and relaxed again more tightly. A fall of under 2% or 0.03 GPa isn't counted as a peak. The peak is the highest calculated point, so its strain can be off by half a step, and its stress can be about 2% low. HSE06 is a single point at r²SCAN+rVV10's peak, on 243 k-points. Its stress is the slope of its energy along that path, with r²SCAN+rVV10's change to the finer mesh added, so it only estimates its own peak. It has no dispersion. The runs had no spin. r²SCAN+rVV10's path was tested near its highest stress, and further back if it was unstable there. The test took the phonons by finite displacements (Phonopy), at the 8 wavevectors of a supercell of 32 atoms with 108 k-points, and long waves in every direction from the elastic constants under that stress. It misses instabilities at other wavevectors, and any that has healed by that strain. Wavevectors are in the conventional cell's reciprocal vectors. Gaps are those on the k-mesh. There is no spin–orbit coupling, zero-point motion or temperature.", "known_errors": "On the cases calculated so far, the main method missed its check against published measurements, most of them taken from abstracts or at second hand: the limit in tension should be at least the strength of the best whiskers, nanowires and sheets, and was 2.4 times that at the median of 31 axes. But it was over 10% below in 5, mostly fcc metals along [1 1 0], whose measurements are themselves doubtful. Over all, the order was right in 84% of the pairs whose measurements differ by over 30%. In a sample of cases, a finer k-mesh with less smearing moved most peaks by under 1%, but several metals' by up to 7%. Where a curve pauses, the mesh can also decide whether that pause counts as the first peak, and so change the value severalfold. Single points in a second code, our DFT code, on the same structures gave most peak stresses within 2%, and all over 1 GPa within 6%. Where PBEsol's peak was estimated in the same way as HSE06's, as a test, it missed that functional's own by 1% at the median, but by over 10% in a few cases. ", "peak_stress_GPa": {"r2SCAN+rVV10": 90.7, "rev-vdW-DF2": 87.0, "optB88-vdW": 85.0, "HSE06": 94.9}, "agreement": "The methods span 9.9 GPa, or 11% of their mean size.", "strain_at_the_peak_percent": {"r2SCAN+rVV10": 17.5, "rev-vdW-DF2": 17.5, "optB88-vdW": 17.5}, "how_the_path_ends": {"r2SCAN+rVV10, rev-vdW-DF2 and optB88-vdW": "The stress passes through a smooth peak."}, "earlier_instability": "In r²SCAN+rVV10 no tested phonon or long wave is clearly unstable at a strain of 15.0%, where the stress is 98% of its highest.", "peak_stress_over_modulus_under_this_load_r2SCAN+rVV10": 0.103, "unstrained_crystal": {"space_group": "P6_3/mmc (194)", "conventional_cell_to_which_the_indices_refer": {"r2SCAN+rVV10": {"a_ang": 2.499, "c_ang": 6.526, "gamma": 120.0}, "rev-vdW-DF2": {"a_ang": 2.511, "c_ang": 6.542, "gamma": 120.0}, "optB88-vdW": {"a_ang": 2.511, "c_ang": 6.591, "gamma": 120.0}}, "modulus_under_this_load_from_the_elastic_constants_r2SCAN+rVV10_GPa": 884, "the_same_from_a_parabola_through_the_path's_first_three_points_r2SCAN+rVV10_GPa": 888, "structure_r2SCAN+rVV10": {"cell_ang": [[-1.25, 0.0, 2.164], [2.499, 0.0, 0.0], [0.0, 6.526, 0.0]], "atoms_ang": ["B 1.250 1.632 0.721", "B 0.000 4.895 1.443", "N 1.250 4.895 0.721", "N 0.000 1.632 1.443"]}}, "path_r2SCAN+rVV10": {"columns": ["strain_percent", "stress_GPa", "energy_meV_per_atom", "volume_change_percent", "strain_along_x_percent", "strain_along_y_percent", "the_B–N_bond_that_stretches_most_ang", "space_between_layers_ang", "gap_eV"], "rows": ["0.0 | 0.0 | 0.0 | 0.0 | 0.0 | 0.0 | 1.443 | 3.263 | 4.77", "1.0 | 8.69 | 2.4 | 0.8 | -0.2 | 0.0 | 1.454 | 3.262 | 4.7", "2.5 | 21.0 | 14.7 | 1.9 | -0.5 | -0.1 | 1.471 | 3.261 | 4.61", "5.0 | 40.2 | 56.7 | 3.9 | -0.9 | -0.2 | 1.505 | 3.257 | 4.45", "7.5 | 56.8 | 122.8 | 5.7 | -1.2 | -0.5 | 1.541 | 3.248 | 4.31", "10.0 | 70.7 | 209.2 | 7.8 | -1.4 | -0.6 | 1.584 | 3.243 | 4.19", "12.5 | 81.7 | 311.7 | 9.1 | -1.6 | -1.5 | 1.632 | 3.215 | 4.16", "15.0 | 89.0 | 425.4 | 10.6 | -1.7 | -2.2 | 1.688 | 3.192 | 4.17", "17.5 | 90.7 | 544.8 | 13.3 | -1.7 | -1.9 | 1.756 | 3.202 | 4.01", "20.0 | 89.0 | 664.3 | 15.4 | -1.6 | -2.2 | 1.83 | 3.19 | 3.4", "22.5 | 82.0 | 777.1 | 17.3 | -1.3 | -3.0 | 1.919 | 3.166 | 2.8"]}, "tests_of_stability_r2SCAN+rVV10": {"columns": ["strain_percent", "lowest_phonon", "stiffness_of_the_softest_long_wave_GPa"], "rows": ["15.0 | 1.84 THz at Γ | 7.3"]}, "path_rev-vdW-DF2_strain_percent_and_stress_GPa": "0.0 -0.01; 1.0 8.2; 2.5 19.9; 5.0 38.0; 7.5 53.8; 10.0 67.3; 12.5 77.4; 13.8 81.4; 15.0 85.2; 17.5 87.0; 20.0 85.5; 22.5 80.2", "path_optB88-vdW_strain_percent_and_stress_GPa": "0.0 -0.02; 1.0 8.17; 2.5 19.9; 5.0 37.8; 7.5 53.3; 10.0 66.7; 12.5 76.4; 15.0 82.6; 17.5 85.0; 20.0 83.4; 22.5 76.1", "at_the_highest_stress_r2SCAN+rVV10": {"space_group": "Cmcm (63)", "stresses_xx_yy_zz_yz_xz_xy_GPa_tension_positive": [-0.07, 0.02, 90.7, 0.0, 0.0, 0.0], "bonds_in_the_cell_with_their_lengths_unstrained_and_here_ang": ["2 B–N: 1.44 to 1.76", "4 B–N: 1.44 to 1.46"], "structure": {"cell_ang": [[-1.228, 0.0, 2.543], [2.457, 0.0, 0.0], [0.0, 6.403, 0.0]], "atoms_ang": ["B 1.228 1.601 1.016", "B 0.000 4.803 1.527", "N 1.228 4.803 0.740", "N 0.000 1.601 1.803"]}}, "gaps_there_on_HSE06's_mesh_eV": {"HSE06": 4.98, "r2SCAN+rVV10": 4.06}, "run_times": ["r²SCAN+rVV10 relaxation of the crystal, in VASP (4 atoms): 187 s on 16 vCPUs (AMD EPYC).", "r²SCAN+rVV10 relaxations along the path, in VASP (4 atoms): 1,159 s on 16 vCPUs (Intel Xeon).", "HSE06 single point at the peak, in VASP (4 atoms): 171 s on 32 vCPUs (AMD EPYC).", "r²SCAN+rVV10 single point at the peak, in VASP (4 atoms): 19 s on 16 vCPUs (AMD EPYC).", "r²SCAN+rVV10 phonons and stiffness of the unstrained crystal, in VASP (32 atoms): 590 s on 32 vCPUs (AMD EPYC).", "r²SCAN+rVV10 phonons and stiffness of the strained crystal, in VASP (32 atoms): 1,525 s on 32 vCPUs (AMD EPYC).", "rev-vdW-DF2 relaxation of the crystal, in VASP (4 atoms): 55 s on 16 vCPUs (Intel Xeon).", "rev-vdW-DF2 relaxations along the path, in VASP (4 atoms): 854 s on 16 vCPUs (AMD EPYC).", "optB88-vdW relaxation of the crystal, in VASP (4 atoms): 56 s on 16 vCPUs (AMD EPYC).", "optB88-vdW relaxations along the path, in VASP (4 atoms): 710 s on 16 vCPUs (AMD EPYC)."]}